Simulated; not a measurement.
{"material": "amorphous Ge₂₀Si₁₄Te₃₈.₃S₂₇.₇", "family": "chalcogenide glasses", "design": {"Ge": 20, "As": 0, "Sb": 0, "Si": 14, "Ga": 0, "chalcogens": {"Te": 58, "S": 42}}, "nominal_atomic_percent": {"Ge": 20, "Si": 14, "Te": 38.28, "S": 27.72}, "method": "One small cell of this glass, which a learned potential quenched from the melt. r²SCAN-D3 in the DFT code relaxed the atoms without spin, in a cell whose volume the potential had set, and HSE06 was run on the result. A gap lies between a cell's highest filled and lowest empty levels at Γ. The gap without tail states leaves about four orbitals per hundred atoms out of each band. The formation energy is from the elements' crystals, with no correction. The quench is many orders of magnitude faster than any real melt's, and the glass has no hydrogen or pores, so a deposited film may be denser or lighter. This composition may crystallise or unmix when it is really melted. In tests r²SCAN-D3 lowered the potential's resting cells by 20 to 75 meV/atom, so the potential's structures are approximate.", "check_against_measurements": "None of these values has been checked against measurements.", "atoms_in_the_cell": {"Ge": 16, "S": 22, "Si": 11, "Te": 30}, "shows_crystalline_order": false, "formation_energy_ev_per_atom": -0.203, "r2scan_gap_ev": 0.389, "r2scan_gap_without_tail_states_ev": 1.339, "hse06_gap_ev": 0.593, "hse06_gap_without_tail_states_ev": 1.781, "relaxation": {"converged": true, "steps": 13, "energy_change_ev": -1.437, "largest_force_left_ev_per_angstrom": 0.034}, "structure_from_the_learned_potential": {"cubic_cell_side_angstrom": 13.788, "positions_angstrom": {"Ge": [[6.96, 10.441, 1.964], [1.544, 5.385, 7.161], [7.861, 13.423, 3.532], [10.599, 5.007, 12.441], [5.233, 7.239, 3.637], [2.687, 12.663, 5.339], [0.54, 6.058, 13.625], [8.23, 4.993, 5.317], [1.362, 8.505, 3.039], [1.828, 4.89, 1.74], [8.653, 1.876, 7.482], [13.309, 8.449, 10.84], [6.822, 12.114, 0.044], [0.164, 9.947, 6.33], [10.778, 12.141, 0.607], [7.732, 12.617, 11.432]], "S": [[0.841, 3.155, 7.421], [6.525, 5.38, 10.063], [4.123, 11.737, 6.84], [13.729, 1.5, 13.317], [9.874, 6.621, 11.017], [6.815, 7.926, 12.04], [6.015, 11.753, 10.163], [9.584, 11.448, 10.698], [3.629, 6.5, 12.048], [2.142, 2.698, 10.651], [4.338, 8.011, 9.29], [12.341, 13.592, 10.506], [6.469, 11.608, 3.81], [3.618, 4.79, 8.1], [1.822, 13.56, 1.706], [13.019, 11.929, 0.328], [5.089, 0.997, 11.581], [3.831, 1.304, 8.225], [2.653, 12.85, 10.66], [4.62, 11.682, 13.3], [1.667, 9.427, 10.846], [2.093, 8.864, 6.899]], "Si": [[2.624, 7.592, 10.502], [13.56, 0.034, 1.101], [11.985, 1.246, 12.078], [2.59, 3.016, 8.574], [10.361, 13.182, 9.749], [5.336, 6.961, 10.848], [3.7, 9.871, 5.893], [2.285, 1.661, 2.596], [3.398, 1.029, 10.291], [7.878, 6.12, 11.549], [4.619, 12.696, 11.454]], "Te": [[2.987, 10.615, 3.525], [10.438, 12.138, 3.25], [10.365, 3.756, 4.472], [9.817, 9.839, 13.573], [8.648, 1.269, 10.095], [12.199, 9.245, 8.256], [0.961, 8.598, 0.494], [11.921, 3.44, 10.838], [9.167, 9.072, 2.349], [6.758, 3.482, 6.807], [5.094, 8.687, 1.482], [3.641, 1.22, 4.65], [8.243, 4.27, 13.228], [0.675, 6.125, 9.813], [3.669, 3.154, 1.109], [11.049, 2.834, 6.942], [11.847, 5.853, 0.752], [11.6, 6.643, 7.375], [8.989, 7.18, 6.536], [8.055, 13.268, 6.582], [10.672, 12.59, 7.298], [0.328, 3.187, 3.133], [6.888, 5.312, 3.106], [9.922, 0.71, 13.456], [5.791, 8.45, 5.868], [6.746, 0.663, 1.205], [2.687, 6.307, 3.901], [0.285, 12.565, 6.301], [12.878, 8.935, 4.178], [12.17, 0.69, 3.119]]}}, "structure_relaxed_by_dft": {"cubic_cell_side_angstrom": 13.788, "positions_angstrom": {"Ge": [[6.971, 10.141, 1.754], [1.479, 5.354, 7.0], [7.739, 13.318, 3.492], [10.414, 4.914, 12.722], [5.038, 7.185, 3.615], [2.779, 12.872, 5.193], [0.296, 5.982, 13.521], [8.179, 5.151, 5.581], [1.396, 8.362, 3.189], [1.71, 4.794, 1.497], [8.512, 1.883, 7.677], [13.108, 8.338, 10.714], [6.766, 11.854, 13.642], [0.116, 10.004, 6.41], [10.945, 12.16, 0.57], [7.82, 12.468, 11.209]], "S": [[0.917, 3.062, 7.257], [6.364, 5.495, 10.238], [4.198, 11.79, 6.686], [0.072, 1.624, 13.351], [9.792, 6.597, 11.3], [6.801, 8.082, 12.088], [6.162, 11.738, 9.871], [9.772, 11.49, 10.46], [3.511, 6.697, 12.11], [2.191, 2.588, 10.507], [4.285, 8.354, 9.468], [12.564, 13.732, 10.487], [6.822, 11.199, 3.694], [3.541, 4.895, 8.042], [1.899, 13.645, 1.904], [13.187, 12.05, 0.371], [5.12, 0.84, 11.548], [4.038, 1.386, 8.142], [2.782, 12.735, 10.324], [4.621, 11.389, 12.999], [1.356, 9.482, 10.965], [2.002, 8.852, 6.896]], "Si": [[2.503, 7.779, 10.529], [13.708, 0.167, 1.151], [12.135, 1.274, 12.144], [2.66, 3.022, 8.431], [10.623, 13.283, 9.685], [5.235, 7.162, 10.949], [3.524, 9.958, 5.856], [2.523, 1.783, 2.656], [3.498, 0.961, 10.161], [7.747, 6.191, 11.724], [4.694, 12.53, 11.222]], "Te": [[2.768, 10.65, 3.548], [10.446, 12.3, 3.118], [10.219, 3.817, 4.669], [10.104, 9.929, 13.268], [8.768, 1.233, 10.299], [12.035, 9.309, 8.213], [0.913, 8.399, 0.631], [11.702, 3.456, 10.949], [9.219, 8.796, 1.767], [6.663, 3.519, 6.964], [4.955, 8.48, 1.394], [3.998, 1.46, 4.634], [7.99, 4.304, 13.395], [0.694, 6.174, 9.754], [3.612, 3.127, 0.824], [10.848, 3.102, 7.222], [11.732, 5.583, 1.008], [11.473, 6.597, 7.728], [8.9, 7.287, 6.913], [8.184, 13.203, 6.857], [10.974, 12.989, 7.177], [0.441, 3.164, 3.235], [7.034, 5.589, 3.274], [10.038, 0.679, 13.434], [5.415, 8.265, 5.915], [6.802, 0.297, 1.074], [2.644, 5.929, 3.828], [0.458, 12.565, 6.753], [12.892, 8.855, 4.29], [12.144, 0.915, 3.019]]}}, "run_times": ["a learned potential's quench at 0.5 K/ps in LAMMPS, 4 melts to a run, 4 runs (400 atoms): 4,849 to 5,471 s each on 4 vCPUs (AMD EPYC).", "a learned potential's quench of 6 small cells in LAMMPS (79 atoms): 173 s on 4 vCPUs (AMD EPYC).", "r²SCAN-D3 relaxation, 6 runs (79 to 81 atoms): 61 to 202 s each on 16 vCPUs (AMD EPYC).", "r²SCAN-D3 single point, 6 runs (79 to 81 atoms): 8 to 12 s each on 16 vCPUs (AMD EPYC).", "HSE06 single point, 6 runs (79 to 81 atoms): 22 to 37 s each on 16 vCPUs (AMD EPYC)."]}